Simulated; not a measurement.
{"material": "P-6m2 WC(10-10) on P4₂/mnm GeO₂(100)", "family": "metals on semiconductors and insulators", "design": {"substrate": "GeO2", "film": "WC", "fit": 1}, "method": "One abrupt interface between two stoichiometric slabs in vacuum, at 0 K, with the film strained to the substrate. Indices are on the axes of each space group's standard setting. Each crystal was relaxed beforehand in r²SCAN+rVV10 in VASP. The learned potential PET-MAD ranked its faces and endings, and with D3 chose the arrangement, and but for magnetic metals and some other magnets set the film's thinning and inner displacements and each slab's far face, which DFT holds as they are. r²SCAN+rVV10 in our DFT code (PAW, 480 eV, dipole correction) relaxed up to 6 Å on each side of the interface, and the same atoms of each slab alone, for up to three pairs of endings. The values are those of the pair with the highest work of separation less the cost of its two cuts, which is the potential's less what the bare slabs gain in DFT. Band edges are those of the unstrained bulk crystals in HSE06, plus any spin–orbit shift from r²SCAN in VASP, lined up by the atoms' potentials in each slab's middle, and followed to the interface along any field there.", "check_against_measurements": {"summary": "The barriers were compared with published measurements on 249 pairs, whatever face was measured and with a pair's two barriers related by its measured gap, and were 0.45 eV off for electrons and 0.53 for holes (root mean square), with the largest misses on wide gaps. Their differences between two substrates under one metal beat predicting none, though for electrons only narrowly without the gaps of over 5 eV, but those between two metals on one substrate didn't: they were 0.44 eV off against 0.38, though 70% of those measured at 0.2 eV or more had the right sign. The works were compared with those of 62 pairs, mostly from liquid drops on ceramics or glass and then raised by 28% (the median by which the solid metals' calculated surface energies exceed their liquids' measured surface tensions), and were 0.76 J/m² too high on average, most of all on nitrides, SiC and diamond, and their differences were worse than predicting none (1.04 against 0.54 J/m²). The dipole is unchecked. Where two metals' barriers were calculated to differ by 0.65 eV or more, the measured difference was typically a third of that, so a ranking of metals is the calculation's, and may not hold in real contacts. The 25 electron barriers that were calculated at 0.6 eV or less, with 1.5 eV or more for holes, were 0.5 eV too low on average. About a fifth of the library was added after this comparison: most of its magnets, ordered alloys and semimetals, every crystal of over 24 atoms, and those with Pr, Nd or a noble gas. Eleven electron barriers with those metals, seven of them Cr's, were then 0.77 eV off, or 0.43 without Cr on BN, which was 2.2 eV too low. Three more were stopped unfinished.", "properties": {"electron barrier": {"bar": "missed, with an error in a change of substrate of 0.63 eV, against a bar of 0.40 and 1.31 for predicting no change", "least_change_taken_as_resolved": "0.65 eV"}, "hole barrier": {"bar": "missed, with an error in a change of substrate of 0.80 eV, against a bar of 0.40 and 1.71 for predicting no change", "least_change_taken_as_resolved": "0.8 eV"}}, "failed": {"a barrier's change between two metals on one substrate": "an error of 0.44 eV, against a bar of 0.40 and 0.38 for predicting no change", "work of separation": "an error in a change of 1.04 J/m², against a bar of 0.45 and 0.54 for predicting no change"}}, "known_limit": "Against measurements of liquid metals on crystals with a gap, this method's works of separation did worse than predicting no change. They are those of ideal, clean faces, and can be many times the measured ones, above all on diamond, SiC and nitrides.", "warnings": ["Nothing tests how far the two crystals would react in time, or whether this interface could be grown. Other faces, endings or oxygen contents can give very different values."], "substrate": {"formula": "GeO2", "space_group": "P4_2/mnm", "lattice_lengths_A": [4.4, 4.4, 2.875], "face": "(100)", "cells_in_the_ending": 1, "outer_planes_before_relaxing": "O, Ge at 0.9 Å, O at 1.7 Å, O at 2.2 Å", "on_the_relaxed_bare_face": "each element's outermost atom lies at a depth of 0.0 Å for O and 1.0 Å for Ge", "hse06_gap_eV": 3.75, "r2scan_rvv10_gap_without_spin_orbit_coupling_eV": 2.51, "spin_orbit_coupling_included": true, "bare_ionisation_energy_eV": 9.57, "bare_electron_affinity_eV": 5.82}, "film": {"formula": "WC", "space_group": "P-6m2", "lattice_lengths_A": [2.905, 2.905, 2.833], "face": "(10-10)", "cells_in_the_ending": 1, "outer_planes_before_relaxing": "C, W at 0.8 Å, C at 2.5 Å", "on_the_relaxed_bare_face": "each element's outermost atom lies at a depth of 0.0 Å for C and 0.6 Å for W", "note": "The lattice lengths are the unstrained crystal's, and the bare levels the strained film's.", "bare_work_function_eV": 5.43}, "fit": "3 cells of WC(10-10) on 2 of GeO₂(100), with [0001] along [001], in 25.3 Å² and 78 atoms; the film is strained by +1.5% and +1.0% in the plane and −0.7% along its normal", "values": {"electron_barrier_eV": 1.46, "hole_barrier_eV": 2.29, "work_of_separation_J_per_m2": 1.33, "shortest_distance_across_A": 2.1, "interface_dipole_eV": -1.85}, "standard_errors": {}, "definitions": {"electron_barrier_eV": "The substrate's conduction edge less the Fermi level.", "hole_barrier_eV": "The Fermi level less the substrate's valence edge.", "work_of_separation_J_per_m2": "The energy to part the interface into two relaxed slabs, with the film still strained.", "shortest_distance_across_A": "The shortest distance between an atom of the substrate and one of the film.", "interface_dipole_eV": "How far joining raises the film's levels against the substrate's, from where a common vacuum level puts them."}, "search": ["the learned potential PET-MAD, with D3's dispersion, relaxed 32 placings, and has a work of separation of 0.91 J/m² for this one", "GeO₂ ends, before relaxing and in one cell of its face, in O, Ge at 0.9 Å, O at 1.7 Å, O at 2.2 Å", "WC ends, before relaxing and in one cell of its face, in C, W at 0.8 Å, C at 2.5 Å"], "other_endings": [], "bonding": "shortest distance across 2.10 Å (W–O, the film's atom first); contacts within 1.17 times their covalent radii and 0.7 Å of both atoms' shortest: W–O 7.9 per nm² at 2.10–2.11 Å, C–Ge 7.9 per nm² at 2.14–2.15 Å", "structure": {"cell_A": [[2.875, 0.0, 0.0], [0.0, 8.799, 0.0], [0.0, 0.0, 43.2]], "symbols": "O Ge O O Ge O O Ge O O Ge O O Ge O O Ge O O Ge O O Ge O O Ge O O Ge O O Ge O O Ge O O Ge O O Ge O O Ge O O Ge O W C W C W C W C W C W C W C W C W C W C W C W C W C W C W C", "substrate_atoms": 48, "positions_from_the_learned_potential_A": [[2.87, 1.6, 7.02], [1.44, 2.12, 7.99], [0.0, 3.2, 8.76], [1.44, 0.92, 9.38], [0.0, 0.0, 10.19], [1.44, 3.54, 11.03], [2.88, 1.34, 11.54], [1.44, 2.2, 12.39], [0.0, 3.06, 13.25], [1.44, 0.86, 13.74], [0.0, 0.0, 14.59], [1.44, 3.54, 15.45], [0.0, 1.34, 15.94], [1.44, 2.2, 16.79], [0.0, 3.06, 17.65], [1.44, 0.86, 18.14], [0.0, 0.0, 18.99], [1.44, 3.55, 19.8], [2.88, 1.37, 20.28], [1.44, 2.22, 21.11], [0.0, 3.12, 21.9], [1.44, 0.92, 22.44], [0.0, 0.2, 23.41], [1.44, 2.98, 24.01], [2.87, 6.0, 7.02], [1.44, 6.52, 7.99], [0.0, 7.6, 8.76], [1.44, 5.32, 9.38], [0.0, 4.4, 10.19], [1.44, 7.94, 11.03], [2.88, 5.74, 11.54], [1.44, 6.6, 12.39], [0.0, 7.46, 13.25], [1.44, 5.26, 13.74], [0.0, 4.4, 14.59], [1.44, 7.94, 15.45], [0.0, 5.74, 15.94], [1.44, 6.6, 16.79], [0.0, 7.46, 17.65], [1.44, 5.26, 18.14], [0.0, 4.4, 18.99], [1.44, 7.93, 19.87], [2.87, 5.7, 20.45], [1.44, 6.6, 21.3], [2.88, 7.47, 22.12], [1.44, 5.24, 22.82], [0.0, 4.15, 23.46], [1.44, 8.08, 24.2], [1.43, 8.58, 36.18], [2.87, 7.12, 35.48], [1.43, 7.12, 33.78], [2.87, 8.58, 32.93], [1.44, 8.58, 31.27], [2.87, 7.12, 30.44], [1.44, 7.12, 28.79], [2.87, 8.62, 27.96], [1.44, 8.54, 26.23], [2.87, 7.04, 25.93], [1.43, 5.65, 36.18], [2.87, 4.18, 35.48], [1.43, 4.18, 33.78], [2.87, 5.65, 32.93], [1.44, 5.65, 31.27], [2.87, 4.18, 30.44], [1.44, 4.16, 28.75], [2.87, 5.62, 28.05], [1.44, 5.64, 26.36], [0.0, 4.33, 25.52], [1.43, 2.72, 36.18], [2.87, 1.25, 35.48], [1.43, 1.25, 33.78], [2.87, 2.72, 32.93], [1.44, 2.72, 31.27], [2.87, 1.25, 30.44], [1.44, 1.27, 28.73], [2.87, 2.7, 27.84], [1.44, 2.72, 26.05], [0.0, 1.18, 25.37]], "relaxed_positions_A": [[2.87, 1.6, 7.02], [1.44, 2.12, 7.99], [0.0, 3.2, 8.76], [1.44, 0.92, 9.38], [0.0, 0.0, 10.19], [1.44, 3.54, 11.03], [2.88, 1.34, 11.54], [1.44, 2.2, 12.39], [0.0, 3.06, 13.25], [1.44, 0.86, 13.74], [0.0, 0.0, 14.59], [1.44, 3.54, 15.45], [0.0, 1.34, 15.94], [1.44, 2.2, 16.79], [0.0, 3.06, 17.65], [1.44, 0.86, 18.14], [0.0, 0.0, 18.99], [1.44, 3.54, 19.79], [2.88, 1.35, 20.29], [1.44, 2.21, 21.11], [0.0, 3.12, 21.89], [1.44, 0.92, 22.47], [0.0, 0.2, 23.43], [1.44, 3.02, 24.0], [2.87, 6.0, 7.02], [1.44, 6.52, 7.99], [0.0, 7.6, 8.76], [1.44, 5.32, 9.38], [0.0, 4.4, 10.19], [1.44, 7.94, 11.03], [2.88, 5.74, 11.54], [1.44, 6.6, 12.39], [0.0, 7.46, 13.25], [1.44, 5.26, 13.74], [0.0, 4.4, 14.59], [1.44, 7.94, 15.45], [0.0, 5.74, 15.94], [1.44, 6.6, 16.79], [0.0, 7.46, 17.65], [1.44, 5.26, 18.14], [0.0, 4.4, 18.99], [1.44, 7.93, 19.86], [2.88, 5.7, 20.45], [1.44, 6.62, 21.29], [2.88, 7.48, 22.11], [1.44, 5.26, 22.83], [0.0, 4.16, 23.42], [1.44, 8.04, 24.23], [1.43, 8.62, 36.15], [2.87, 7.15, 35.45], [1.44, 7.15, 33.74], [2.87, 8.62, 32.9], [1.44, 8.62, 31.23], [2.88, 7.15, 30.4], [1.44, 7.16, 28.76], [2.88, 8.65, 27.93], [1.44, 8.62, 26.25], [2.88, 7.1, 25.96], [1.43, 5.68, 36.15], [2.87, 4.22, 35.45], [1.44, 4.22, 33.74], [2.87, 5.69, 32.9], [1.44, 5.69, 31.23], [2.88, 4.22, 30.4], [1.44, 4.2, 28.72], [2.88, 5.68, 27.97], [1.44, 5.64, 26.3], [0.0, 4.31, 25.56], [1.43, 2.75, 36.15], [2.87, 1.29, 35.45], [1.44, 1.29, 33.74], [2.87, 2.75, 32.9], [1.44, 2.75, 31.23], [2.88, 1.29, 30.4], [1.44, 1.31, 28.72], [2.88, 2.74, 27.82], [1.44, 2.72, 26.08], [0.0, 1.2, 25.34]], "largest_force_eV_per_A": 0.053}, "run_times": ["structure search with the learned potential PET-MAD and D3 (78 atoms): 178 s on 16 vCPUs (AMD EPYC).", "r²SCAN+rVV10 potentials and edges of a bulk crystal in our DFT code (6 atoms): 4 s on 16 vCPUs (AMD EPYC).", "HSE06 band edges of a bulk crystal in our DFT code (6 atoms): 5 s on 16 vCPUs (AMD EPYC).", "r²SCAN+rVV10 relaxation of a slab in our DFT code, 3 runs (30 to 78 atoms): 39 to 222 s each on 16 vCPUs (AMD EPYC, Intel Xeon).", "r²SCAN+rVV10 single point of a slab in our DFT code, 3 runs (30 to 78 atoms): 40 to 227 s each on 16 vCPUs (Intel Xeon)."]}